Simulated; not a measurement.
{"formula": "Fr2ReBr6", "space_group": "Fm-3m", "property": "effective masses", "method": {"name": "r²SCAN+rVV10 without spin–orbit coupling or phonons, as the bare bands' conductivity masses, averaged over each edge's carriers at 300 K", "program": "The DFT code and BoltzTraP2 26.3.1", "known_error": "We have no test on magnets, whose masses depend strongly on the functional."}, "notes": ["The distance to the next band is the least at one k-point, among the states within 0.1 eV of the edge.", "The masses are averaged over magnetic domains.", "Spin–orbit coupling on its heavy atoms can change the masses markedly.", "The moments are held in their order, which a real crystal may have lost at 300 K. Another order, even of nearly the same energy, can halve or double a heavy mass.", "The remaining notes are on the crystal's structure and ground state.", "Nearly all the compounds of Fr from which the hull is built are copies of like elements' compounds, so a missing competing phase is likelier than usual.", "Without a U, the gap in r²SCAN+rVV10 of a compound with moments on an open d shell can be several times too narrow.", "The magnetic orders were compared without spin–orbit coupling, which is strong on Re, and can change which is lowest.", "r²SCAN+rVV10 can choose the wrong magnetic order, or give one to a crystal that really has none."], "values": {"electron_mass_mₑ": 2.2, "electron_density_of_states_mass_mₑ": 2.7, "effective_density_of_conduction_states_at_300_K_per_cm3": 1.1e+20, "distance_to_the_next_conduction_band_of_its_spin_eV": 0.1, "hole_mass_mₑ": 2.7, "hole_density_of_states_mass_mₑ": 3.4, "effective_density_of_valence_states_at_300_K_per_cm3": 1.6e+20, "distance_to_the_next_valence_band_of_its_spin_eV": 0.09}, "structure": {"cell": {"a": 10.766}, "sites": [["Fr", "8c", 0.25, 0.25, 0.25], ["Re", "4a", 0, 0, 0], ["Br", "24e", 0.2346, 0, 0]], "relaxed_in": "r²SCAN+rVV10", "starting_structure": "a guess, made by putting other elements into another crystal's structure, with its cell estimated from like compounds, by learned potentials and a fit to DFT's volumes"}, "ground_state": {"method": "r²SCAN+rVV10", "program": "dft", "energy_above_hull_meV_per_atom": 0, "magnetic_order": "antiferromagnetic"}, "notes_on_the_results": {"notes": ["The magnetic cell is twice as large as the crystal's primitive cell. That folds the bands, so the next band can be the same one, brought from another wavevector."]}, "run_times": {"this_property": ["r²SCAN+rVV10 single point with band energies, 5 runs (18 atoms, 64 k-points, spin-polarised): from 17 s (bands at 18 k-points) to 1.8 min (bands at 320 k-points) on 16 vCPUs, summing to 5.8 min.", "BoltzTraP2, band interpolation and Boltzmann transport (18 atoms, 12 bands, 232 irreducible k-points): 5 s on 4 vCPUs (AMD EPYC).", "Together these used 93 vCPU-minutes."]}}